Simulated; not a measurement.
{"series": "Substitutional Nb at the ⟨100⟩ edge dislocation in bcc elements", "what_changes": "the host", "about": "These values are gathered from the members' own records, and the series may have further members that aren't given here. A pair of members is compared in the methods that have both. The methods disagree on it if two put it in opposite orders, each by more than any stated margin, and it's otherwise too close to tell if one is within that margin. Signs are counted likewise. A percentage is null where the mean size is within the margin. Agreement between methods doesn't show that they're right.", "quantities": [{"quantity": "the binding energy at the best place found, in eV (positive for attraction)", "methods_and_checks": ["Plane-wave PAW DFT, on periodic arrays of dislocations 1 to 4 nm apart. PBEsol relaxed the structures, or RPBE those of Fe, Co and Ni, and the other methods are single points. This kind of calculation narrowly missed its check against measurements. r²SCAN gave 9 of 13 bindings within a factor of 1.5 (median error 18%), while H in Al, N in Fe, O in Ta and Ag in Al were 36 to 70% too weak. Differences between like cases had 13 of 16 signs right, but a median error of 53%, where 50% was allowed. That covers only the hosts Al, Fe, Ni, Cu, Ag, Ta and W."], "members": [{"member": "Mo", "PBEsol": 0.27, "r²SCAN": 0.28, "RPBE": 0.24}, {"member": "Ta", "PBEsol": 0.08, "r²SCAN": 0.11, "RPBE": 0.08}, {"member": "W", "PBEsol": 0.49, "r²SCAN": 0.58, "RPBE": 0.48}], "agreement": {"margin": 0.03, "all methods": {"on_each_member's_sign": {"agree": 3, "disagree": 0}, "on_each_pair's_order": {"agree": 3, "disagree": 0}}, "r²SCAN against PBEsol": {"on_each_member's_sign": {"agree": 3, "disagree": 0}, "on_each_pair's_order": {"agree": 3, "disagree": 0}, "mean_difference": 0.0433, "mean_absolute_difference_as_percent_of_the_mean_size": 15.5, "mean_absolute_difference_in_changes_between_members_as_percent_of_their_mean_size": 19.5}, "RPBE against PBEsol": {"on_each_member's_sign": {"agree": 3, "disagree": 0}, "on_each_pair's_order": {"agree": 3, "disagree": 0}, "mean_difference": -0.0133, "mean_absolute_difference_as_percent_of_the_mean_size": 4.8, "mean_absolute_difference_in_changes_between_members_as_percent_of_their_mean_size": 7.3}}}]}